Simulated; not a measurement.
{"formula": "FrLa2CuS4", "space_group": "Cmcm", "property": "Bader charges", "method": {"name": "r²SCAN+rVV10, with Bader's analysis of the density", "program": "our DFT code", "known_error": "In our tests on over 100 crystals, our DFT code's and VASP's mean charges of an element differed by 0.01 e in the median, and by about 0.3 e at most, in perchlorates, where our DFT code's match a calculation with all the electrons."}, "notes": ["Sites are numbered by element in the order of the structure's list, and are given only where an element's atoms differ by 0.05 e or more.", "A Bader charge is not an oxidation state: in a salt it's usually smaller, and in an alloy it also counts how the atoms share the space.", "Our own script averages the atoms' charges, and gives any maximum of the density on a bond between two like atoms of a non-metal or metalloid to those atoms.", "The values leave out spin–orbit coupling.", "The remaining notes are on the crystal's structure and ground state.", "Nearly all the compounds of Fr from which the hull is built are copies of like elements' compounds, so a missing competing phase is likelier than usual.", "r²SCAN+rVV10 puts Cu's and Ag's filled d levels too high, so such a compound's gap is typically 0.6 to 1.1 eV too narrow, and can close."], "values": {"mean_charges_e": {"Fr": 0.8, "La": 1.9, "Cu": 0.46, "S": -1.26}, "charges_of_unlike_sites_e": {"S1": -1.37, "S2": -1.18, "S3": -1.25}, "mean_basin_volumes_Å3": {"Fr": 38.3, "La": 21.5, "Cu": 14.3, "S": 30.7}}, "structure": {"cell": {"a": 4.177, "b": 14.71, "c": 14.209}, "sites": [["Fr", "4c", 0, 0.1015, 0.25], ["La", "8f", 0, 0.3655, 0.0588], ["Cu", "4c", 0, 0.8295, 0.25], ["S", "4a", 0, 0, 0], ["S", "4c", 0, 0.4118, 0.25], ["S", "8f", 0, 0.256, 0.611]], "relaxed_in": "r²SCAN+rVV10", "starting_structure": "a guess, made by putting other elements into another crystal's structure, with its cell estimated from like compounds, by learned potentials and a fit to DFT's volumes"}, "ground_state": {"method": "r²SCAN+rVV10", "program": "our DFT code", "energy_above_hull_meV_per_atom": 0, "magnetic_order": "none"}, "run_times": {"this_property": ["Our DFT code, r²SCAN+rVV10 single point with Bader charges (16 atoms, 96 k-points): 21 s on 16 vCPUs (AMD EPYC)."]}}